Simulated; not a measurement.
{"material": "amorphous Si₄₉Sr₄₂Al₉ oxide", "family": "silicate, aluminate and oxynitride glasses", "design": {"Al": 9, "Mg": 0, "Sr": 42, "La": 0, "Y": 0, "Sc": 0, "Ta": 0, "Ti": 0, "nitrogen": 0}, "nominal_atomic_percent": {"Si": 19.33, "Sr": 16.57, "Al": 3.55, "O": 60.55}, "method": "One small cell of this glass, which a learned potential quenched from the melt. r²SCAN in the DFT code relaxed the atoms without spin, in a cell whose volume the potential had set, and HSE06 was run on the result. A gap lies between a cell's highest filled and lowest empty levels at Γ, so tail and defect states count. The formation energy is from the elements' crystals and O₂ and N₂ molecules, with no correction. The quench is many orders of magnitude faster than any real melt's, and the glass has no hydrogen or pores, so a deposited film may be denser or lighter. This composition may crystallise or unmix when it is really melted.", "check_against_measurements": "None of these values has been checked against measurements.", "atoms_in_the_cell": {"Al": 4, "O": 49, "Si": 15, "Sr": 13}, "shows_crystalline_order": false, "formation_energy_ev_per_atom": -3.135, "r2scan_gap_ev": 4.214, "hse06_gap_ev": 5.269, "relaxation": {"converged": true, "steps": 7, "energy_change_ev": -0.094, "largest_force_left_ev_per_angstrom": 0.059}, "structure_from_the_learned_potential": {"cubic_cell_side_angstrom": 10.632, "positions_angstrom": {"Al": [[4.751, 1.191, 1.131], [1.952, 10.469, 1.255], [0.283, 2.569, 0.789], [9.942, 7.962, 2.178]], "O": [[5.308, 4.933, 7.217], [7.934, 1.142, 5.532], [8.509, 7.344, 3.087], [1.049, 0.932, 0.252], [9.672, 7.606, 0.468], [8.327, 4.789, 5.973], [0.829, 8.958, 6.497], [10.595, 4.195, 4.771], [5.24, 7.385, 8.603], [4.027, 2.106, 10.07], [4.222, 2.457, 2.399], [6.467, 8.713, 2.217], [8.759, 8.627, 6.223], [8.222, 6.669, 9.113], [3.712, 10.439, 1.224], [6.776, 6.017, 1.542], [2.94, 7.788, 9.807], [7.847, 9.26, 10.024], [6.438, 2.801, 8.88], [3.241, 8.862, 7.561], [1.722, 3.412, 10.463], [6.105, 0.928, 2.486], [4.819, 1.659, 4.93], [5.854, 0.657, 10.322], [2.936, 0.157, 5.981], [3.109, 4.325, 5.758], [9.954, 1.698, 2.193], [1.543, 0.424, 2.904], [3.018, 6.25, 7.571], [9.746, 2.705, 10.101], [2.225, 4.844, 3.023], [9.9, 0.201, 7.224], [6.393, 3.408, 3.724], [10.444, 0.902, 4.717], [0.093, 5.041, 7.308], [1.582, 6.14, 0.684], [3.782, 7.365, 1.631], [4.922, 1.049, 7.599], [3.149, 3.73, 8.338], [9.818, 2.638, 6.714], [10.62, 4.264, 1.627], [9.841, 9.689, 2.778], [2.744, 8.24, 4.981], [4.181, 4.665, 0.064], [1.522, 8.749, 1.224], [10.006, 8.571, 8.647], [6.062, 6.854, 4.009], [0.33, 6.658, 2.877], [5.442, 9.82, 5.56]], "Si": [[5.485, 2.124, 3.438], [6.924, 7.211, 2.654], [2.479, 7.525, 0.72], [9.446, 1.212, 5.993], [3.238, 3.612, 9.987], [9.955, 9.156, 7.132], [2.416, 9.201, 6.203], [4.593, 0.43, 6.071], [1.064, 5.415, 2.089], [8.847, 8.045, 9.743], [3.667, 7.527, 8.37], [3.709, 4.777, 7.163], [10.565, 0.491, 3.11], [9.852, 4.259, 6.219], [5.364, 1.651, 9.1]], "Sr": [[5.528, 8.788, 0.02], [4.602, 5.137, 2.507], [10.321, 5.252, 9.706], [8.312, 0.834, 0.261], [1.481, 6.173, 5.256], [4.274, 8.987, 3.366], [7.613, 9.721, 4.253], [8.63, 4.669, 3.294], [6.306, 5.225, 9.661], [2.109, 2.717, 4.254], [6.625, 3.083, 6.333], [6.91, 6.921, 6.558], [0.825, 1.837, 8.598]]}}, "structure_relaxed_by_dft": {"cubic_cell_side_angstrom": 10.632, "positions_angstrom": {"Al": [[4.739, 1.19, 1.131], [1.929, 10.472, 1.23], [0.258, 2.595, 0.781], [9.954, 7.955, 2.137]], "O": [[5.297, 4.946, 7.213], [7.904, 1.138, 5.574], [8.506, 7.346, 3.025], [0.991, 0.927, 0.251], [9.672, 7.567, 0.435], [8.337, 4.747, 5.959], [0.868, 8.982, 6.523], [10.597, 4.185, 4.75], [5.242, 7.369, 8.643], [4.026, 2.098, 10.083], [4.195, 2.46, 2.417], [6.439, 8.737, 2.248], [8.827, 8.583, 6.194], [8.241, 6.671, 9.059], [3.689, 10.448, 1.212], [6.712, 6.094, 1.48], [2.926, 7.777, 9.822], [7.865, 9.243, 10.022], [6.406, 2.825, 8.879], [3.293, 8.856, 7.581], [1.724, 3.398, 10.479], [6.089, 0.946, 2.478], [4.836, 1.65, 4.939], [5.867, 0.665, 10.326], [2.968, 0.143, 5.992], [3.072, 4.311, 5.787], [9.95, 1.712, 2.185], [1.528, 0.425, 2.89], [3.008, 6.247, 7.587], [9.73, 2.738, 10.088], [2.231, 4.871, 3.044], [9.881, 0.191, 7.226], [6.373, 3.413, 3.718], [10.369, 0.857, 4.688], [0.091, 5.011, 7.292], [1.599, 6.133, 0.707], [3.781, 7.394, 1.64], [4.95, 1.034, 7.608], [3.148, 3.732, 8.354], [9.852, 2.61, 6.69], [10.63, 4.274, 1.642], [9.811, 9.708, 2.7], [2.778, 8.223, 5.017], [4.193, 4.652, 0.075], [1.502, 8.751, 1.217], [10.025, 8.573, 8.641], [6.137, 6.823, 4.013], [0.325, 6.663, 2.89], [5.462, 9.813, 5.562]], "Si": [[5.472, 2.129, 3.432], [6.916, 7.232, 2.631], [2.472, 7.529, 0.733], [9.421, 1.194, 5.994], [3.242, 3.611, 10.0], [9.983, 9.152, 7.13], [2.457, 9.186, 6.228], [4.622, 0.418, 6.079], [1.061, 5.427, 2.11], [8.861, 8.029, 9.718], [3.667, 7.506, 8.401], [3.7, 4.778, 7.178], [10.549, 0.486, 3.082], [9.865, 4.228, 6.197], [5.366, 1.66, 9.109]], "Sr": [[5.542, 8.789, 0.023], [4.606, 5.164, 2.508], [10.39, 5.298, 9.67], [8.347, 0.8, 0.279], [1.459, 6.181, 5.276], [4.247, 9.029, 3.366], [7.635, 9.695, 4.279], [8.611, 4.702, 3.324], [6.314, 5.244, 9.691], [2.074, 2.749, 4.233], [6.604, 3.095, 6.342], [6.935, 6.897, 6.574], [0.801, 1.854, 8.598]]}}, "run_times": ["a learned potential's quench at 7 K/ps in LAMMPS, 4 melts to a run, 4 runs (398 atoms): 3,507 to 3,582 s each on 4 vCPUs (AMD EPYC).", "a learned potential's quench of 6 small cells in LAMMPS (79 atoms): 247 s on 4 vCPUs (AMD EPYC).", "r²SCAN relaxation, 6 runs (79 to 81 atoms): 28 to 71 s each on 16 vCPUs (AMD EPYC, Intel Xeon).", "r²SCAN single point, 6 runs (79 to 81 atoms): 12 to 20 s each on 16 vCPUs (Intel Xeon).", "HSE06 single point, 6 runs (79 to 81 atoms): 19 to 35 s each on 16 vCPUs (AMD EPYC, Intel Xeon)."]}